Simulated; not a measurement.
{"series": "A free film of wurtzite (P6₃mc) AlN with (0001) faces, in a 2×2 cell, at its crystal's own lattice, with 1 × (N³⁻ added on the polarisation's positive face and N³⁻ taken off on its negative one) in the cell", "what_changes": "the thickness", "about": "These values are gathered from the members' own records, and the series may have further members that aren't given here. A pair of members is compared in the methods that have both. The methods disagree on it if two put it in opposite orders, each by more than any stated margin, and it's otherwise too close to tell if one is within that margin. Signs are counted likewise. A percentage is null where the mean size is within the margin. Agreement between methods doesn't show that they're right.", "quantities": [{"quantity": "the mean surface energy of its two faces, in J/m²", "methods_and_checks": ["Single points, in VASP unless another code is named, on r²SCAN+rVV10 structures that the learned potential PET-MAD searched, at 0 K with static nuclei. One-shot HSE06 is HSE06's energy and levels on r²SCAN+rVV10's orbitals, without self-consistency. It hasn't been checked against measurements. A search with twice the effort, from another seed, found a lower form, by over 0.02 J/m², in 3 of 34 films with an ending or moved ions that keep their phase. The largest gain was 0.09 J/m², or 8% of their mean surface energy. The records give the forms so found, but a film with no such start may have missed as much."], "members": [{"member": "2 layers", "note": "It has left its phase, as it was cut. DFT relaxed no start in that phase. The gap of the film is closed in r²SCAN+rVV10, so electrons may have moved between its faces or into empty states. Its k-mesh is then too coarse, so its energies and the vacuum's step are unsure, and no band edge is given."}, {"member": "3 layers", "note": "The gap of the film is closed in r²SCAN+rVV10, so electrons may have moved between its faces or into empty states. Its k-mesh is then too coarse, so its energies and the vacuum's step are unsure, and no band edge is given. Its polar shift is only rough, and can be off by up to 40% of the crystal's. It's taken from its middle cations' bonded anions alone, as the film is too thin or too rearranged for their whole cages.", "r²SCAN+rVV10": 3.581, "r²SCAN": 3.389, "PBEsol": 3.196, "LDA": 3.344}, {"member": "4 layers", "note": "The gap of the film is closed in r²SCAN+rVV10, so electrons may have moved between its faces or into empty states. Its k-mesh is then too coarse, so its energies and the vacuum's step are unsure, and no band edge is given. Its polar shift is only rough, and can be off by up to 40% of the crystal's. It's taken from its middle cations' bonded anions alone, as the film is too thin or too rearranged for their whole cages.", "r²SCAN+rVV10": 3.594, "r²SCAN": 3.397, "PBEsol": 3.206, "LDA": 3.355}, {"member": "6 layers", "note": "The gap of the film is closed in r²SCAN+rVV10, so electrons may have moved between its faces or into empty states. Its k-mesh is then too coarse, so its energies and the vacuum's step are unsure, and no band edge is given. The bare film that its change counts from is only metastable, 0.69 J/m² over one that has left the phase, in r²SCAN+rVV10.", "r²SCAN+rVV10": 3.602, "r²SCAN": 3.403, "PBEsol": 3.213, "LDA": 3.361}, {"member": "10 layers", "note": "The gap of the film is closed in r²SCAN+rVV10, so electrons may have moved between its faces or into empty states. Its k-mesh is then too coarse, so its energies and the vacuum's step are unsure, and no band edge is given.", "r²SCAN+rVV10": 3.602, "r²SCAN": 3.402, "PBEsol": 3.213, "LDA": 3.359}], "agreement": {"margin": 0.02, "all methods": {"on_each_member's_sign": {"agree": 4, "disagree": 0}, "on_each_pair's_order": {"agree": 0, "disagree": 0, "too_close_to_tell": 6}}, "r²SCAN against r²SCAN+rVV10": {"on_each_member's_sign": {"agree": 4, "disagree": 0}, "on_each_pair's_order": {"agree": 0, "disagree": 0, "too_close_to_tell": 6}, "mean_difference": -0.197, "mean_absolute_difference_as_percent_of_the_mean_size": 5.5, "mean_absolute_difference_in_changes_between_members_as_percent_of_their_mean_size": null}, "PBEsol against r²SCAN+rVV10": {"on_each_member's_sign": {"agree": 4, "disagree": 0}, "on_each_pair's_order": {"agree": 0, "disagree": 0, "too_close_to_tell": 6}, "mean_difference": -0.388, "mean_absolute_difference_as_percent_of_the_mean_size": 10.8, "mean_absolute_difference_in_changes_between_members_as_percent_of_their_mean_size": null}, "LDA against r²SCAN+rVV10": {"on_each_member's_sign": {"agree": 4, "disagree": 0}, "on_each_pair's_order": {"agree": 0, "disagree": 0, "too_close_to_tell": 6}, "mean_difference": -0.24, "mean_absolute_difference_as_percent_of_the_mean_size": 6.7, "mean_absolute_difference_in_changes_between_members_as_percent_of_their_mean_size": null}}}, {"quantity": "the film's energy over the compound's usual crystal, in meV per cation", "methods_and_checks": ["Single points, in VASP unless another code is named, on r²SCAN+rVV10 structures that the learned potential PET-MAD searched, at 0 K with static nuclei. One-shot HSE06 is HSE06's energy and levels on r²SCAN+rVV10's orbitals, without self-consistency. It hasn't been checked against measurements. A search with twice the effort, from another seed, found a lower form, by over 0.02 J/m², in 3 of 34 films with an ending or moved ions that keep their phase. The largest gain was 0.09 J/m², or 8% of their mean surface energy. The records give the forms so found, but a film with no such start may have missed as much."], "members": [{"member": "2 layers", "note": "It has left its phase, as it was cut. DFT relaxed no start in that phase. The gap of the film is closed in r²SCAN+rVV10, so electrons may have moved between its faces or into empty states. Its k-mesh is then too coarse, so its energies and the vacuum's step are unsure, and no band edge is given.", "r²SCAN+rVV10": 1784.4, "r²SCAN": 1689.6, "PBEsol": 1593.8, "LDA": 1673.4}, {"member": "3 layers", "note": "The gap of the film is closed in r²SCAN+rVV10, so electrons may have moved between its faces or into empty states. Its k-mesh is then too coarse, so its energies and the vacuum's step are unsure, and no band edge is given. Its polar shift is only rough, and can be off by up to 40% of the crystal's. It's taken from its middle cations' bonded anions alone, as the film is too thin or too rearranged for their whole cages.", "r²SCAN+rVV10": 1241.4, "r²SCAN": 1174.9, "PBEsol": 1107.9, "LDA": 1159.5}, {"member": "4 layers", "note": "The gap of the film is closed in r²SCAN+rVV10, so electrons may have moved between its faces or into empty states. Its k-mesh is then too coarse, so its energies and the vacuum's step are unsure, and no band edge is given. Its polar shift is only rough, and can be off by up to 40% of the crystal's. It's taken from its middle cations' bonded anions alone, as the film is too thin or too rearranged for their whole cages.", "r²SCAN+rVV10": 934.4, "r²SCAN": 883.3, "PBEsol": 833.7, "LDA": 872.3}, {"member": "6 layers", "note": "The gap of the film is closed in r²SCAN+rVV10, so electrons may have moved between its faces or into empty states. Its k-mesh is then too coarse, so its energies and the vacuum's step are unsure, and no band edge is given. The bare film that its change counts from is only metastable, 0.69 J/m² over one that has left the phase, in r²SCAN+rVV10.", "r²SCAN+rVV10": 624.4, "r²SCAN": 589.8, "PBEsol": 557.0, "LDA": 582.5}, {"member": "10 layers", "note": "The gap of the film is closed in r²SCAN+rVV10, so electrons may have moved between its faces or into empty states. Its k-mesh is then too coarse, so its energies and the vacuum's step are unsure, and no band edge is given.", "r²SCAN+rVV10": 374.6, "r²SCAN": 353.8, "PBEsol": 334.1, "LDA": 349.3}], "agreement": {"margin": 3.0, "all methods": {"on_each_member's_sign": {"agree": 5, "disagree": 0}, "on_each_pair's_order": {"agree": 10, "disagree": 0}}, "r²SCAN against r²SCAN+rVV10": {"on_each_member's_sign": {"agree": 5, "disagree": 0}, "on_each_pair's_order": {"agree": 10, "disagree": 0}, "mean_difference": -53.6, "mean_absolute_difference_as_percent_of_the_mean_size": 5.4, "mean_absolute_difference_in_changes_between_members_as_percent_of_their_mean_size": 5.2}, "PBEsol against r²SCAN+rVV10": {"on_each_member's_sign": {"agree": 5, "disagree": 0}, "on_each_pair's_order": {"agree": 10, "disagree": 0}, "mean_difference": -107.0, "mean_absolute_difference_as_percent_of_the_mean_size": 10.7, "mean_absolute_difference_in_changes_between_members_as_percent_of_their_mean_size": 10.7}, "LDA against r²SCAN+rVV10": {"on_each_member's_sign": {"agree": 5, "disagree": 0}, "on_each_pair's_order": {"agree": 10, "disagree": 0}, "mean_difference": -64.4, "mean_absolute_difference_as_percent_of_the_mean_size": 6.5, "mean_absolute_difference_in_changes_between_members_as_percent_of_their_mean_size": 6.2}}}, {"quantity": "the mean surface stress, in N/m", "methods_and_checks": ["Single points, in VASP unless another code is named, on r²SCAN+rVV10 structures that the learned potential PET-MAD searched, at 0 K with static nuclei. One-shot HSE06 is HSE06's energy and levels on r²SCAN+rVV10's orbitals, without self-consistency. It hasn't been checked against measurements. A search with twice the effort, from another seed, found a lower form, by over 0.02 J/m², in 3 of 34 films with an ending or moved ions that keep their phase. The largest gain was 0.09 J/m², or 8% of their mean surface energy. The records give the forms so found, but a film with no such start may have missed as much."], "members": [{"member": "2 layers", "note": "It has left its phase, as it was cut. DFT relaxed no start in that phase. The gap of the film is closed in r²SCAN+rVV10, so electrons may have moved between its faces or into empty states. Its k-mesh is then too coarse, so its energies and the vacuum's step are unsure, and no band edge is given."}, {"member": "3 layers", "note": "The gap of the film is closed in r²SCAN+rVV10, so electrons may have moved between its faces or into empty states. Its k-mesh is then too coarse, so its energies and the vacuum's step are unsure, and no band edge is given. Its polar shift is only rough, and can be off by up to 40% of the crystal's. It's taken from its middle cations' bonded anions alone, as the film is too thin or too rearranged for their whole cages.", "r²SCAN+rVV10": -0.72}, {"member": "4 layers", "note": "The gap of the film is closed in r²SCAN+rVV10, so electrons may have moved between its faces or into empty states. Its k-mesh is then too coarse, so its energies and the vacuum's step are unsure, and no band edge is given. Its polar shift is only rough, and can be off by up to 40% of the crystal's. It's taken from its middle cations' bonded anions alone, as the film is too thin or too rearranged for their whole cages.", "r²SCAN+rVV10": -0.69}, {"member": "6 layers", "note": "The gap of the film is closed in r²SCAN+rVV10, so electrons may have moved between its faces or into empty states. Its k-mesh is then too coarse, so its energies and the vacuum's step are unsure, and no band edge is given. The bare film that its change counts from is only metastable, 0.69 J/m² over one that has left the phase, in r²SCAN+rVV10.", "r²SCAN+rVV10": -0.75}, {"member": "10 layers", "note": "The gap of the film is closed in r²SCAN+rVV10, so electrons may have moved between its faces or into empty states. Its k-mesh is then too coarse, so its energies and the vacuum's step are unsure, and no band edge is given.", "r²SCAN+rVV10": -0.84}]}, {"quantity": "the vacuum's level beside the polarisation's negative face, over that beside its positive one, in eV", "methods_and_checks": ["Single points, in VASP unless another code is named, on r²SCAN+rVV10 structures that the learned potential PET-MAD searched, at 0 K with static nuclei. One-shot HSE06 is HSE06's energy and levels on r²SCAN+rVV10's orbitals, without self-consistency. It hasn't been checked against measurements. A search with twice the effort, from another seed, found a lower form, by over 0.02 J/m², in 3 of 34 films with an ending or moved ions that keep their phase. The largest gain was 0.09 J/m², or 8% of their mean surface energy. The records give the forms so found, but a film with no such start may have missed as much."], "members": [{"member": "2 layers", "note": "It has left its phase, as it was cut. DFT relaxed no start in that phase. The gap of the film is closed in r²SCAN+rVV10, so electrons may have moved between its faces or into empty states. Its k-mesh is then too coarse, so its energies and the vacuum's step are unsure, and no band edge is given.", "r²SCAN+rVV10": -0.5, "r²SCAN": -0.5, "PBEsol": -0.41, "LDA": -0.42}, {"member": "3 layers", "note": "The gap of the film is closed in r²SCAN+rVV10, so electrons may have moved between its faces or into empty states. Its k-mesh is then too coarse, so its energies and the vacuum's step are unsure, and no band edge is given. Its polar shift is only rough, and can be off by up to 40% of the crystal's. It's taken from its middle cations' bonded anions alone, as the film is too thin or too rearranged for their whole cages.", "r²SCAN+rVV10": 0.14, "r²SCAN": 0.14, "PBEsol": 0.19, "LDA": 0.18}, {"member": "4 layers", "note": "The gap of the film is closed in r²SCAN+rVV10, so electrons may have moved between its faces or into empty states. Its k-mesh is then too coarse, so its energies and the vacuum's step are unsure, and no band edge is given. Its polar shift is only rough, and can be off by up to 40% of the crystal's. It's taken from its middle cations' bonded anions alone, as the film is too thin or too rearranged for their whole cages.", "r²SCAN+rVV10": 0.03, "r²SCAN": 0.03, "PBEsol": 0.07, "LDA": 0.08}, {"member": "6 layers", "note": "The gap of the film is closed in r²SCAN+rVV10, so electrons may have moved between its faces or into empty states. Its k-mesh is then too coarse, so its energies and the vacuum's step are unsure, and no band edge is given. The bare film that its change counts from is only metastable, 0.69 J/m² over one that has left the phase, in r²SCAN+rVV10.", "r²SCAN+rVV10": 0.11, "r²SCAN": 0.12, "PBEsol": 0.08, "LDA": 0.11}, {"member": "10 layers", "note": "The gap of the film is closed in r²SCAN+rVV10, so electrons may have moved between its faces or into empty states. Its k-mesh is then too coarse, so its energies and the vacuum's step are unsure, and no band edge is given.", "r²SCAN+rVV10": 0.28, "r²SCAN": 0.3, "PBEsol": 0.18, "LDA": 0.26}], "agreement": {"margin": 0.05, "all methods": {"on_each_member's_sign": {"agree": 4, "disagree": 0, "too_close_to_tell": 1}, "on_each_pair's_order": {"agree": 7, "disagree": 0, "too_close_to_tell": 3}}, "r²SCAN against r²SCAN+rVV10": {"on_each_member's_sign": {"agree": 4, "disagree": 0, "too_close_to_tell": 1}, "on_each_pair's_order": {"agree": 9, "disagree": 0, "too_close_to_tell": 1}, "mean_difference": 0.006, "mean_absolute_difference_as_percent_of_the_mean_size": 2.8, "mean_absolute_difference_in_changes_between_members_as_percent_of_their_mean_size": 3.0}, "PBEsol against r²SCAN+rVV10": {"on_each_member's_sign": {"agree": 4, "disagree": 0, "too_close_to_tell": 1}, "on_each_pair's_order": {"agree": 7, "disagree": 0, "too_close_to_tell": 3}, "mean_difference": 0.01, "mean_absolute_difference_as_percent_of_the_mean_size": 29.2, "mean_absolute_difference_in_changes_between_members_as_percent_of_their_mean_size": 27.5}, "LDA against r²SCAN+rVV10": {"on_each_member's_sign": {"agree": 4, "disagree": 0, "too_close_to_tell": 1}, "on_each_pair's_order": {"agree": 8, "disagree": 0, "too_close_to_tell": 2}, "mean_difference": 0.03, "mean_absolute_difference_as_percent_of_the_mean_size": 17.9, "mean_absolute_difference_in_changes_between_members_as_percent_of_their_mean_size": 15.0}}}, {"quantity": "the polar shift in the film's middle, as a percentage of the crystal's", "methods_and_checks": ["Single points, in VASP unless another code is named, on r²SCAN+rVV10 structures that the learned potential PET-MAD searched, at 0 K with static nuclei. One-shot HSE06 is HSE06's energy and levels on r²SCAN+rVV10's orbitals, without self-consistency. It hasn't been checked against measurements. A search with twice the effort, from another seed, found a lower form, by over 0.02 J/m², in 3 of 34 films with an ending or moved ions that keep their phase. The largest gain was 0.09 J/m², or 8% of their mean surface energy. The records give the forms so found, but a film with no such start may have missed as much."], "members": [{"member": "2 layers", "note": "It has left its phase, as it was cut. DFT relaxed no start in that phase. The gap of the film is closed in r²SCAN+rVV10, so electrons may have moved between its faces or into empty states. Its k-mesh is then too coarse, so its energies and the vacuum's step are unsure, and no band edge is given."}, {"member": "3 layers", "note": "The gap of the film is closed in r²SCAN+rVV10, so electrons may have moved between its faces or into empty states. Its k-mesh is then too coarse, so its energies and the vacuum's step are unsure, and no band edge is given. Its polar shift is only rough, and can be off by up to 40% of the crystal's. It's taken from its middle cations' bonded anions alone, as the film is too thin or too rearranged for their whole cages."}, {"member": "4 layers", "note": "The gap of the film is closed in r²SCAN+rVV10, so electrons may have moved between its faces or into empty states. Its k-mesh is then too coarse, so its energies and the vacuum's step are unsure, and no band edge is given. Its polar shift is only rough, and can be off by up to 40% of the crystal's. It's taken from its middle cations' bonded anions alone, as the film is too thin or too rearranged for their whole cages."}, {"member": "6 layers", "note": "The gap of the film is closed in r²SCAN+rVV10, so electrons may have moved between its faces or into empty states. Its k-mesh is then too coarse, so its energies and the vacuum's step are unsure, and no band edge is given. The bare film that its change counts from is only metastable, 0.69 J/m² over one that has left the phase, in r²SCAN+rVV10.", "r²SCAN+rVV10": 99.0}, {"member": "10 layers", "note": "The gap of the film is closed in r²SCAN+rVV10, so electrons may have moved between its faces or into empty states. Its k-mesh is then too coarse, so its energies and the vacuum's step are unsure, and no band edge is given.", "r²SCAN+rVV10": 99.0}]}, {"quantity": "the energy of the change from the bare film, in eV for each pair of charges", "methods_and_checks": ["Single points, in VASP unless another code is named, on r²SCAN+rVV10 structures that the learned potential PET-MAD searched, at 0 K with static nuclei. One-shot HSE06 is HSE06's energy and levels on r²SCAN+rVV10's orbitals, without self-consistency. It hasn't been checked against measurements. A search with twice the effort, from another seed, found a lower form, by over 0.02 J/m², in 3 of 34 films with an ending or moved ions that keep their phase. The largest gain was 0.09 J/m², or 8% of their mean surface energy. The records give the forms so found, but a film with no such start may have missed as much."], "members": [{"member": "6 layers", "note": "The gap of the film is closed in r²SCAN+rVV10, so electrons may have moved between its faces or into empty states. Its k-mesh is then too coarse, so its energies and the vacuum's step are unsure, and no band edge is given. The bare film that its change counts from is only metastable, 0.69 J/m² over one that has left the phase, in r²SCAN+rVV10.", "r²SCAN+rVV10": -1.665, "r²SCAN": -1.781, "PBEsol": -1.657, "LDA": -1.456}, {"member": "10 layers", "note": "The gap of the film is closed in r²SCAN+rVV10, so electrons may have moved between its faces or into empty states. Its k-mesh is then too coarse, so its energies and the vacuum's step are unsure, and no band edge is given.", "r²SCAN+rVV10": -2.281, "r²SCAN": -2.393, "PBEsol": -2.196, "LDA": -2.063}], "agreement": {"margin": 0.03, "all methods": {"on_each_member's_sign": {"agree": 2, "disagree": 0}, "on_each_pair's_order": {"agree": 1, "disagree": 0}}, "r²SCAN against r²SCAN+rVV10": {"on_each_member's_sign": {"agree": 2, "disagree": 0}, "on_each_pair's_order": {"agree": 1, "disagree": 0}, "mean_difference": -0.114, "mean_absolute_difference_as_percent_of_the_mean_size": 5.8, "mean_absolute_difference_in_changes_between_members_as_percent_of_their_mean_size": 0.6}, "PBEsol against r²SCAN+rVV10": {"on_each_member's_sign": {"agree": 2, "disagree": 0}, "on_each_pair's_order": {"agree": 1, "disagree": 0}, "mean_difference": 0.0465, "mean_absolute_difference_as_percent_of_the_mean_size": 2.4, "mean_absolute_difference_in_changes_between_members_as_percent_of_their_mean_size": 12.5}, "LDA against r²SCAN+rVV10": {"on_each_member's_sign": {"agree": 2, "disagree": 0}, "on_each_pair's_order": {"agree": 1, "disagree": 0}, "mean_difference": 0.214, "mean_absolute_difference_as_percent_of_the_mean_size": 10.8, "mean_absolute_difference_in_changes_between_members_as_percent_of_their_mean_size": 1.5}}}]}